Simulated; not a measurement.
{"property": "migration barrier, by several methods", "host": "GaSb", "host_structure": "zinc-blende", "defect": "interstitial P", "charge": -1, "unpaired_electrons": 0, "definition": "The highest point of the lowest path that was found on which the guest can travel without end in at least one direction, counted from the defect's lowest form (a form is a relaxed local minimum), at a fixed charge and spin. As for diffusion in equilibrium, the path needn't pass through that form, though a guest that starts there has to get out of it first. The guest may take a host atom's site while that atom stays beside it (within 3.3 Å for the lowest form, unless the path has a lower one, and about 4.7 Å on the way, or 0.3 Å more in the larger cell). It leaves out the energy to form the defect, and any trapping at others. That path is r²SCAN's, for travel in all three dimensions. A rough first look in r²SCAN tried the charges +3, +1, 0 and −1, and set aside +3, for which it had no lowest form that held its carriers. This one was taken as the lowest of the rest over part of the gap. It needn't be the stable one at a given Fermi level.", "in_every_method": "The structures are r²SCAN's, in fixed supercells on the host's r²SCAN lattice, and the other methods' values are at those. A method shares the doubts of those that it builds on. There is no zero-point, thermal or spin–orbit term, and the two functionals have no added dispersion term. The values are for supercells with no spin polarisation, and a state with opposite moments on two parts of the defect can be lower. A charged cell has a uniform background, and no correction, which would nearly cancel in a barrier.", "check_against_measurements": "The measured barriers were of guests and vacancies, mostly in silicon, all under 2.1 eV, and none of a halogen. RPA+ and CCSD(T) came no nearer than r²SCAN. The search can miss a lower form or path, which no later method would mend, and a measured barrier can include trapping or be along a harder direction.", "methods": [{"method": "r²SCAN", "program": "dft", "how": "Plane-wave PAW DFT, on the host's r²SCAN lattice, with the supercell fixed and all atoms free. Forms were relaxed from many starts and joined by climbing-image elastic bands, in r²SCAN at 420 eV, in 64 sites with 2×2×2 k-points. The search then went on from its low forms and hops in 128 sites with one mean-value k-point. In all it took 85 relaxations and 51 bands in r²SCAN. r²SCAN's barrier is from single points on the deciding structures, at 520 eV with 2×2×2 k-points. Those runs were made earlier, and aren't among the times below.", "known_error": "It missed 20 measured barriers in covalent semiconductors by 0.11 eV on average (at worst 0.75 too low).", "doubts": ["Some of these results are doubtful; see the notes after them."], "barrier_eV": 0.79, "notes_on_the_results": {"doubts": ["The final single points moved r²SCAN's barrier by +0.25 eV, so it depends on the k-points, or on which electronic state a run finds."]}}, {"method": "HSE06", "program": "dft", "how": "r²SCAN's value, plus the change from r²SCAN to HSE06 in self-consistent single points, in 64 sites at 520 eV with 2×2×2 k-points.", "known_error": "It missed 20 measured barriers in covalent semiconductors by 0.14 eV on average (at worst 0.76 too low).", "barrier_eV": 0.85}, {"method": "RPA+ on r²SCAN's orbitals", "program": "dft", "how": "r²SCAN's value, plus the change from r²SCAN to exact exchange with random-phase correlation and a local short-range correction, evaluated once on r²SCAN's orbitals. That is for the whole cell of 64 sites at 500 eV, without the cores' correlation, at the one k-point (½, ½, 0).", "known_error": "It missed 19 measured barriers in covalent semiconductors by 0.11 eV on average (at worst 0.78 too low). Another k-point moved its change by up to 0.24 eV in a test with a small gap, and by 0.03 or less in four others.", "barrier_eV": 0.76, "each_run_with_its_scf": ["44.0 minutes on 32 vCPUs, with 29 GiB", "44.5 minutes on 32 vCPUs, with 29 GiB"]}, {"method": "RPA+ on HSE06's orbitals", "program": "dft", "how": "HSE06's value, plus the change from HSE06 to exact exchange with random-phase correlation and a local short-range correction, evaluated once on HSE06's orbitals. That is for the whole cell of 64 sites at 500 eV, without the cores' correlation, at the one k-point (½, ½, 0).", "known_error": "It missed 20 measured barriers in covalent semiconductors by 0.11 eV on average (at worst 0.77 too low). Other k-points moved its change by up to 0.05 eV in five hops in Si and Ge.", "barrier_eV": 0.8, "each_run_with_its_scf": ["51.9 minutes on 32 vCPUs, with 37 GiB", "54.9 minutes on 32 vCPUs, with 37 GiB"]}, {"method": "CCSD(T) embedded in RPA+", "program": "dft", "how": "The value in RPA+ on HSE06's orbitals, plus the change when coupled cluster with singles, doubles and perturbative triples replaces it for a region around the defect, in the same cell and at the same k-point. It keeps about 8 to 11 virtual natural orbitals for each occupied one, with an MP2 correction for more. The rest of the crystal stays in RPA+.", "known_error": "It missed 20 measured barriers in covalent semiconductors by 0.11 eV on average (at worst 0.73 too low). A larger region or more virtual orbitals moved it by up to 0.03 eV in five simple closed-shell hops.", "why_null": "It wasn't run, since a region of whole shells, with all the nearest neighbours of the atoms that change, would have over about 48 occupied orbitals, the limit that was set for these machines' memory.", "barrier_eV": null}], "structures": {"about": "r²SCAN's places in the smaller cell, in Å, of the atoms near the change, at the minimum and then at the saddle, where like atoms are paired by nearness. The saddle needn't lie beside the minimum, so the arrows needn't show a single hop, and an atom's periodic image may be nearer to the guest than the place that is shown.", "unit_cell_ang": [[6.132, 0.0, 0.0], [0.0, 6.132, 0.0], [0.0, 0.0, 6.132]], "supercell_ang": [[0.0, 0.0, 12.265], [12.265, 0.0, 0.0], [0.0, 12.265, 0.0]], "atoms": ["P 0.00 0.00 0.00 → 0.53 0.80 0.44", "Ga 2.15 3.43 -2.15 → 1.40 2.44 -1.20", "Sb 0.00 -2.17 -1.17 → 0.39 -1.45 -0.96", "Ga 2.07 0.47 0.88 → 2.67 0.31 0.93", "Ga -0.91 0.71 -2.03 → -1.16 0.20 -2.33", "Ga 2.25 -2.90 -2.17 → 2.17 -2.86 -2.25", "Ga -1.02 -3.13 1.01 → -0.95 -2.78 0.87", "Sb 3.68 4.95 -3.69 → 3.41 4.70 -3.46", "Sb 0.64 1.93 -3.73 → 0.52 1.77 -3.63", "Sb 3.67 1.86 -0.65 → 3.94 1.90 -0.66", "Sb 0.61 1.96 2.54 → 0.39 2.20 2.69", "Sb 0.57 4.90 -0.60 → 0.52 4.87 -0.52"]}, "run_times": ["r²SCAN single point, in the DFT code, 2 runs (65 atoms): 37 to 43 s each on 16 vCPUs (AMD EPYC).", "HSE06 single point, in the DFT code, 2 runs (65 atoms): 257 to 261 s each on 16 vCPUs (AMD EPYC).", "RPA+ single point on r²SCAN's orbitals, in the DFT code, 2 runs (65 atoms): 2,642 to 2,673 s each on 32 vCPUs (AMD EPYC).", "RPA+ single point on HSE06's orbitals, in the DFT code, 2 runs (65 atoms): 3,113 to 3,296 s each on 32 vCPUs (AMD EPYC)."]}